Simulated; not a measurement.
{"formula": "GaMo4Te8", "space_group": "F-43m", "property": "magnetic ground state among collinear orders", "method": {"name": "r²SCAN+rVV10", "program": "dft", "known_error": "On insulators without a U in our tests, it told rightly whether a magnet has a net moment or is an antiferromagnet in 124 of 135, missed measured ordered moments by 0.4 μB on average, and gave an order to 9 of 22 that really have none. Its competing phases and elements may have used any of our builds. Put on one zero, their energies agreed within 0.13 meV per atom in nine of ten, but about one magnetic run in fifty ended in another state."}, "notes": ["The moments are spins alone, and a site's is that within a sphere whose radius is about 0.4 of its atom's shortest bond.", "The values with spin–orbit coupling rest on a further run, with no atom moved and the spins started along c. All the others leave it out."], "caution": "Some of these results are doubtful; see the notes after them.", "structure": {"cell": {"a": 10.927}, "sites": [["Ga", "4a", 0, 0, 0], ["Mo", "16e", 0.4022, 0.4022, 0.4022], ["Te", "16e", 0.1378, 0.1378, 0.1378], ["Te", "16e", 0.6369, 0.6369, 0.6369]], "relaxed_in": "r²SCAN+rVV10", "starting_structure": "a guess, made by putting other elements into another crystal's structure, and relaxing or resizing it with learned potentials"}, "values": {"magnetic_order": "ferromagnetic", "kind_of_order_is_decided_in_this_method": false, "net_moment_μB_per_formula_unit": 1.0, "magnetisation_T": 0.036, "site_moments_μB": {"Mo": 0.21}, "with_spin_orbit": {"sizes_of_spin_moments_μB": {"Mo": 0.21}, "net_spin_moment_μB_per_formula_unit": 0.98}, "without_it_on_the_same_k_points": {"sizes_of_spin_moments_μB": {"Mo": 0.21}, "net_spin_moment_μB_per_formula_unit": 1.0}, "list_of_orders_from_another_structure_or_filling": [{"order": "parallel spins", "energy_meV_per_magnetic_atom": -3.3}, {"order": "spins opposed in 2/3 of the Mo–Mo pairs at 4.69 Å", "energy_meV_per_magnetic_atom": -0.3}, {"order": "no moments", "energy_meV_per_magnetic_atom": 13.9}]}, "ground_state": {"method": "r²SCAN+rVV10", "program": "dft", "energy_above_hull_meV_per_atom": 14}, "notes_on_the_results": {"notes": ["By their coarse meshes of k-points, the list's energies can be several meV off.", "The runs in the list of orders had another structure, spin state or filling of the orbitals than the ground state, so their energies don't measure the coupling of its spins.", "The magnetic order is undecided, since no other order was obtained on this structure. The values are for the one that reached it.", "This is the lowest state found from 15 collinear starts. The list's distances and energies, per Mo, are from rougher runs with fewer k-points, on the structure to which parallel spins first relaxed. The lowest of them is this state.", "Parallel spins gain 23 meV per Mo on leaving the crystal's symmetry, under which the electrons share a degenerate level's orbitals equally. That comes from filling some of those orbitals rather than others, together with the distortion, and mostly from the filling if the atoms hardly move. No other order was obtained there, so none is compared with it.", "A distortion to a lower symmetry strains the crystal by up to 0.9% and shifts atoms by up to 0.06 Å, which is averaged out in the structure that is given. Before that averaging, half of Mo has 6 Te at 2.64 to 2.98 Å and half has 6 Te (2 at 2.63, 1 at 2.64 and 3 at 2.94 Å).", "In r²SCAN+rVV10, a gap as narrow as this crystal's is often half the real one, or less."]}}